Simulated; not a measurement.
{"series": "Domain walls in LiTaO₃, on its own relaxed lattice", "what_changes": "the wall", "about": "These values are gathered from the members' own records, and the series may have further members that aren't given here. A pair of members is compared in the methods that have both. The methods disagree on it if two put it in opposite orders, each by more than any stated margin, and it's otherwise too close to tell if one is within that margin. Signs are counted likewise. A percentage is null where the mean size is within the margin. Agreement between methods doesn't show that they're right.", "quantities": [{"quantity": "the wall's energy, in mJ/m²", "methods_and_checks": ["Plane-wave PAW DFT at 0 K in the DFT code. r²SCAN+rVV10, r²SCAN and PBEsol each have their own structures, and the LDA and HSE06 are single points on the first's, scaled to their own lattices. No directly measured wall energy was found to check these against."], "members": [{"member": "180° wall on (10-10), the X wall", "note": "In r²SCAN+rVV10: The cell's two walls aren't alike, so the energy rests on their mean, while the step is one's.", "r²SCAN+rVV10": 93.7, "r²SCAN": 91.8, "PBEsol": 77.0, "LDA": 74.0, "HSE06": 83.9}, {"member": "180° wall on (11-20), the Y wall", "r²SCAN+rVV10": 84.4, "r²SCAN": 82.6, "PBEsol": 68.8, "LDA": 64.4, "HSE06": 75.3}], "agreement": {"margin": 2.0, "all methods": {"on_each_member's_sign": {"agree": 2, "disagree": 0}, "on_each_pair's_order": {"agree": 1, "disagree": 0}}, "r²SCAN against r²SCAN+rVV10": {"on_each_member's_sign": {"agree": 2, "disagree": 0}, "on_each_pair's_order": {"agree": 1, "disagree": 0}, "mean_difference": -1.85, "mean_absolute_difference_as_percent_of_the_mean_size": 2.1, "mean_absolute_difference_in_changes_between_members_as_percent_of_their_mean_size": 1.1}, "PBEsol against r²SCAN+rVV10": {"on_each_member's_sign": {"agree": 2, "disagree": 0}, "on_each_pair's_order": {"agree": 1, "disagree": 0}, "mean_difference": -16.2, "mean_absolute_difference_as_percent_of_the_mean_size": 18.1, "mean_absolute_difference_in_changes_between_members_as_percent_of_their_mean_size": 11.8}, "LDA against r²SCAN+rVV10": {"on_each_member's_sign": {"agree": 2, "disagree": 0}, "on_each_pair's_order": {"agree": 1, "disagree": 0}, "mean_difference": -19.9, "mean_absolute_difference_as_percent_of_the_mean_size": 22.3, "mean_absolute_difference_in_changes_between_members_as_percent_of_their_mean_size": 3.2}, "HSE06 against r²SCAN+rVV10": {"on_each_member's_sign": {"agree": 2, "disagree": 0}, "on_each_pair's_order": {"agree": 1, "disagree": 0}, "mean_difference": -9.45, "mean_absolute_difference_as_percent_of_the_mean_size": 10.6, "mean_absolute_difference_in_changes_between_members_as_percent_of_their_mean_size": 7.5}}}, {"quantity": "the barrier to one step of the whole wall, in mJ/m²", "methods_and_checks": ["Plane-wave PAW DFT at 0 K in the DFT code. r²SCAN+rVV10, r²SCAN and PBEsol each have their own structures, and the LDA and HSE06 are single points on the first's, scaled to their own lattices. These barriers are for a periodic cell, and none has been checked against a measurement. In AlN eight defects' effects on one changed by 100% of their mean size, on average, in a cell of twice the area."], "members": [{"member": "180° wall on (10-10), the X wall", "note": "In r²SCAN+rVV10: The cell's two walls aren't alike, so the energy rests on their mean, while the step is one's.", "r²SCAN+rVV10": 14.6, "r²SCAN": 13.0, "PBEsol": 11.9, "LDA": 14.5, "HSE06": 10.9}, {"member": "180° wall on (11-20), the Y wall", "r²SCAN+rVV10": 26.4, "r²SCAN": 23.7, "PBEsol": 21.6, "LDA": 25.9, "HSE06": 19.9}], "agreement": {"margin": 2.0, "all methods": {"on_each_member's_sign": {"agree": 2, "disagree": 0}, "on_each_pair's_order": {"agree": 1, "disagree": 0}}, "r²SCAN against r²SCAN+rVV10": {"on_each_member's_sign": {"agree": 2, "disagree": 0}, "on_each_pair's_order": {"agree": 1, "disagree": 0}, "mean_difference": -2.15, "mean_absolute_difference_as_percent_of_the_mean_size": 10.5, "mean_absolute_difference_in_changes_between_members_as_percent_of_their_mean_size": 9.3}, "PBEsol against r²SCAN+rVV10": {"on_each_member's_sign": {"agree": 2, "disagree": 0}, "on_each_pair's_order": {"agree": 1, "disagree": 0}, "mean_difference": -3.75, "mean_absolute_difference_as_percent_of_the_mean_size": 18.3, "mean_absolute_difference_in_changes_between_members_as_percent_of_their_mean_size": 17.8}, "LDA against r²SCAN+rVV10": {"on_each_member's_sign": {"agree": 2, "disagree": 0}, "on_each_pair's_order": {"agree": 1, "disagree": 0}, "mean_difference": -0.3, "mean_absolute_difference_as_percent_of_the_mean_size": 1.5, "mean_absolute_difference_in_changes_between_members_as_percent_of_their_mean_size": 3.4}, "HSE06 against r²SCAN+rVV10": {"on_each_member's_sign": {"agree": 2, "disagree": 0}, "on_each_pair's_order": {"agree": 1, "disagree": 0}, "mean_difference": -5.1, "mean_absolute_difference_as_percent_of_the_mean_size": 24.9, "mean_absolute_difference_in_changes_between_members_as_percent_of_their_mean_size": 23.7}}}]}